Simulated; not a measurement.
{"reaction": "MoOCl3 + AlI3 → MoOCl2I + AlClI2", "what": "Exchange of ligands in the gas: Cl on Mo changes places with I on the Al of AlI3.", "about": "One reaction of two uncharged molecules in the gas. The first is a precursor for atomic layer or chemical vapour deposition, a fragment of one or the product of its earlier exchanges, and the other a co-reactant, etchant, by-product or radical that it may meet. Such reactions run where doses overlap, and are only analogues of those on a surface. The reaction was listed by rule, so the same pair may react faster in another way, and its molecules may never have been made. Each is taken as a monomer, though some, such as BH3 and many of Al's, dimerise. Formulas show which atoms are joined, and no multiple bonds.", "method": {"program": "PySCF 2.15.1, in Gaussian basis sets with density fitting. Elements beyond Kr have scalar-relativistic core potentials, and lighter ones no relativity.", "search": "The learned potential OrbMol-v2 searched each molecule's shapes, conformers and spins. It sought the path from random guesses with the bonds half made, and by drawing the free molecules together, and followed each saddle down on both sides. Isomers of one complex are taken to interconvert freely.", "structures": "The lowest few forms of each molecule and the lowest path's saddles were relaxed in ωB97X-D3(BJ), in def2-TZVP with def2-SVP on C and H. So were that path's intermediates, and the reactants' complex and the deepest one where the potential binds them by over 34 kJ/mol, in one whole spin. That functional also gave the harmonic vibrations (by finite differences), the dipoles, the Mayer bond orders and the Hirshfeld charges, whose free atoms are spherical, spin-restricted Hartree–Fock ones.", "energies": "Single points on those structures in def2-TZVPD, with no counterpoise correction. ωB97M-V is the main method, and each molecule has the spin that is lowest in it. Open shells are unrestricted, and so is a singlet saddle, pair's complex or molecule with a partly filled d shell, where ωB97X-D3(BJ) finds that lower. Those states were tested for stability only in that functional, from which the others start. The d⁰ molecules of Cr, Ru and Os were tested too, unless a doubt says otherwise, but are taken as open shells only where all four functionals prefer that by 8 kJ/mol or more, since exact exchange favours it. Other singlet molecules are restricted and untested. r²SCAN has no exact exchange, and usually puts barriers too low. Spin–orbit coupling is left out, but for the levels of free O, OH and halogen atoms, which are from separate first-order PBE0 runs in our DFT code.", "CCSD(T)": "On restricted Hartree–Fock orbitals with a frozen core, in def2-TZVPP, plus MP2's change on going to def2-QZVPP. It isn't extrapolated to a complete basis. Transition metals' outer s and p shells, and the d shells of Ga to Br and In to I, are correlated in these valence bases with no counterpoise correction, which overbinds their saddles and complexes (by up to 26 kJ/mol, or 39%, in a few tests in MP2).", "thermal_terms": "Ideal gases at 1 bar, of rigid rotors with unscaled harmonic vibrations, each in one conformer. The entropy of modes under about 100 cm⁻¹ is damped by Grimme's formula. All the methods share these terms.", "rates": "Transition-state theory from the free reactants over each saddle, with Eckart's tunnelling. That is in series with their meeting, as hard spheres 5 Å across, and with the products' parting, by detailed balance with such a meeting (or for a single product, with its falling apart at kT/h). They're forward rates, in the limit of high pressure, with any complex in a steady state. An error of 10 kJ/mol changes one eightfold at 300 °C. The shared entropies' error can be tenfold too, and isn't in the spread."}, "known_errors": ["Against measurements on small molecules, ωB97M-V missed three of our five marks. Its reaction enthalpies are off by 7 kJ/mol on average (8%) in 27 cases with no transition metal, which passed, and by 20 (24%) in 14 with one, which missed. Its 16 rates of abstraction are off threefold on average, which passed. Its 12 other rates are off twentyfold, and their changes between like cases by 106%, which missed. The worst are its only two of transition metals: Ti(NMe2)4 with NH3 is ten million times too slow, for no known reason, and Fe(CO)4 with H2, which changes spin, 20,000 times too fast. Its 20 activation energies are off by 7 kJ/mol (42%), which missed. In that order CCSD(T), which lacks that Ti case, is off by 6%, 16%, elevenfold, eightfold and 21%. Four more cases have no calculated rate. Nearly all the rates are of silanes and germanes, and none is of Mo, W, Ru, Rh or Ir, nor of an exchange between centres, a silylation, an addition to an oxo or a transfer of O.", "In 47 random cases with a rate, most of them small, a separate search from other random starts gave one over ten times higher in 1 (2%), by 300,000 times, and over ten times lower in 2.", "DFT refines only the potential's lowest saddle for a stage, unless that fails. "], "molecules": {"MoOCl3": {"spin": "doublet", "reacting_bonds": ["Mo–Cl 2.24 Å, order 1.09"], "charges_e": ["Mo +0.76"], "dipole_D": 0.93, "symmetry_number": 1}, "AlI3": {"spin": "singlet", "reacting_bonds": ["Al–I 2.43 Å, order 1.29"], "charges_e": ["Al +0.35"], "dipole_D": 0.01, "symmetry_number": 6}, "MoOCl2I": {"spin": "doublet", "reacting_bonds": ["Mo–I 2.56 Å, order 1.21"], "charges_e": ["Mo +0.69"], "dipole_D": 0.31, "symmetry_number": 1}, "AlClI2": {"spin": "singlet", "reacting_bonds": ["Al–Cl 2.07 Å, order 1.26"], "charges_e": ["Al +0.41"], "dipole_D": 0.55, "symmetry_number": 2}}, "reaction_enthalpy_at_298_K_kJ_mol": {"ωB97M-V": -19.8, "PW6B95-D3(BJ)": -21.4, "PBE0-D3(BJ)": -18.9, "r²SCAN-D4": -20.5, "CCSD(T)": -25.8, "range": "6.9 kJ/mol, 32% of their mean size", "signs": "agree"}, "of_which_zero_point_kJ_mol": 0.4, "reaction_entropy_at_298_K_J_mol_K": 7.2, "ωB97M-V_reaction_free_energy_at_1_bar_kJ_mol": {"100 °C": -22.6, "200 °C": -23.6, "300 °C": -24.7, "400 °C": -25.7}, "paths": [{"whole_spin": "doublet", "tries": 64, "path": "The lowest found. A lower one may exist.", "stages": [{"no_barrier": "On the potential the free reactants can fall together into an intermediate with both the old and the new bonds with no barrier. ωB97X-D3(BJ) single points at 19 places on that approach, from -7 to -171 kJ/mol over those molecules in their lowest spins, show none over 4 kJ/mol, though one between two of them wouldn't show, and that functional and basis tend to bind more than ωB97M-V does."}, {"no_barrier": "On the potential the free products can fall together into an intermediate with both the old and the new bonds with no barrier. ωB97X-D3(BJ) single points at 18 places on that approach, from +5 to -143 kJ/mol over those molecules in their lowest spins, show none over 4 kJ/mol, though one between two of them wouldn't show, and that functional and basis tend to bind more than ωB97M-V does."}], "lowest_complexes_found": [{"what": "the products' complex", "enthalpy_over_the_free_reactants_at_298_K_kJ_mol": {"ωB97M-V": -132.3, "PW6B95-D3(BJ)": -138.6, "PBE0-D3(BJ)": -135.6, "r²SCAN-D4": -122.0, "range": "16.6 kJ/mol, 13% of their mean size", "signs": "agree"}, "entropy_at_298_K_J_mol_K": -187.1, "parting": ["Mo–Cl 4.34 Å, order 0.00", "Al–I 5.58 Å, order 0.00"], "forming": ["Mo–I 2.60 Å, order 1.17", "Al–Cl 2.08 Å, order 1.24"], "other_bonds_between_the_two": ["Mo–I 2.73 Å, order 0.80", "Cl–Al 2.23 Å, order 0.73"], "charge_on_the_first_reactants_atoms_e": -0.08, "spin_on_them": 0.88}, {"what": "an intermediate with both the old and the new bonds", "enthalpy_over_the_free_reactants_at_298_K_kJ_mol": {"ωB97M-V": -116.3, "PW6B95-D3(BJ)": -120.7, "PBE0-D3(BJ)": -120.0, "r²SCAN-D4": -105.2, "range": "15.5 kJ/mol, 13% of their mean size", "signs": "agree"}, "entropy_at_298_K_J_mol_K": -188.5, "parting": ["Mo–Cl 2.47 Å, order 0.61", "Al–I 2.59 Å, order 0.67"], "forming": ["Mo–I 2.73 Å, order 0.80", "Al–Cl 2.24 Å, order 0.71"], "charge_on_the_first_reactants_atoms_e": -0.02, "spin_on_them": 0.97}, {"what": "the reactants' complex", "enthalpy_over_the_free_reactants_at_298_K_kJ_mol": {"ωB97M-V": -93.2, "PW6B95-D3(BJ)": -106.5, "PBE0-D3(BJ)": -103.3, "r²SCAN-D4": -97.6, "range": "13.3 kJ/mol, 13% of their mean size", "signs": "agree"}, "entropy_at_298_K_J_mol_K": -191.9, "parting": ["Mo–Cl 2.24 Å, order 1.15", "Al–I 2.58 Å, order 0.67"], "forming": ["Mo–I 2.84 Å, order 0.72", "Al–Cl 4.37 Å, order 0.00"], "other_bonds_between_the_two": ["O–Al 1.86 Å, order 0.65"], "charge_on_the_first_reactants_atoms_e": -0.01, "spin_on_them": 0.98}]}], "rates": {"no_saddle": "The methods enter only by the reaction's free energy, so their agreement says nothing of the rate's error.", "°C": [100, 200, 300, 400], "log10_rate_constant_cm3_per_molecule_and_s": {"hard spheres": [-9.7, -9.7, -9.6, -9.6]}, "ωB97M-V_log10_chance_per_collision": [0.0, 0.0, 0.0, 0.0], "ωB97M-V_limited_at_300_°C_by": "the reactants' meeting, so this is only a ceiling, and the need to line up can make the real rate far lower"}, "run_times": ["search over shapes, conformers and spins, with the learned potential OrbMol-v2, 4 runs (4 to 5 atoms): 13 to 17 s each on 4 vCPUs (AMD EPYC).", "ωB97X-D3(BJ) relaxations and vibrations, and single points in four functionals, in PySCF, 2 runs (5 atoms): 859 to 1,686 s each on 16 vCPUs (AMD EPYC).", "ωB97X-D3(BJ) relaxations and vibrations, and single points in four functionals, in PySCF, 2 runs (4 atoms): 91 to 127 s each on 8 vCPUs (AMD EPYC).", "search for a reaction's path, with the learned potential OrbMol-v2 (9 atoms): 216 s on 16 vCPUs (AMD EPYC).", "ωB97X-D3(BJ) single points along a path, in PySCF, 2 runs (9 atoms): 2,262 to 3,914 s each on 16 vCPUs (AMD EPYC).", "ωB97X-D3(BJ) relaxation of a complex, its vibrations, and single points in four functionals, in PySCF, 3 runs (9 atoms): 2,778 to 4,067 s each on 16 vCPUs (AMD EPYC, Intel Xeon).", "CCSD(T) in a triple-zeta basis, and MP2 in that and a quadruple-zeta one, in PySCF, 2 runs (5 atoms): 1,049 to 2,887 s each on 16 vCPUs (AMD EPYC, Intel Xeon).", "CCSD(T) in a triple-zeta basis, and MP2 in that and a quadruple-zeta one, in PySCF, 2 runs (4 atoms): 207 to 289 s each on 8 vCPUs (AMD EPYC)."]}